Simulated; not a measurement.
{"film": "amorphous In–Zn oxide (In:Zn = 1:2)", "defect": "an added N₂ molecule", "series": "N₂ molecules in amorphous In–Zn oxide (In:Zn = 1:2), from site to site", "method": "Plane-wave PAW DFT in our DFT code, at the one k-point (¼, ¼, ¼) and at the film's own fixed lattice. r²SCAN found the structures, with the middle of a smooth cutoff at 330 eV in the searches and then at 540 eV. HSE06, DD-PBE0 and HISS are single points at those structures, at 510 eV. DD-PBE0 has 1/ε∞ = 0.249 of exact exchange, by the film's calculated ε∞, and HISS is a double range-separated hybrid. An even number of electrons was relaxed without spin, and then tested for a lower magnetic state in r²SCAN, but not in the hybrids. \"HSE06, relaxed\" is no single point, but has each structure converged again in HSE06. At each charge DFT relaxed starting structures about the site. Where a first round of those gave a form of the wanted sort, with an even number of electrons, a learned potential proposed more. The lowest form of that sort was taken, which needn't be the lowest in the cell. Where hops were searched, it then settled, step by step, into any lower minimum that it reaches with its charge kept, either over less than 0.2 eV or, if that minimum is no hop away, by a way no higher than its lowest hop. The film wasn't annealed about it. Only whole, neutral N₂ was searched. The first starts lay within about 3.5 Å of the chosen O, and were followed wherever they relaxed to. No dispersion correction was added, which would lower a molecule's energy in the film. Its turning and rattling are treated as harmonic vibrations, which is crude in a wide void. A formation energy counts from the free molecule at rest. The edges are from a 2×2×2 mesh through Γ. Electrons that spread over more than a quarter of the atoms are the band's, and give no value. Atoms' charges and spins, lengths and harmonic wavenumbers are r²SCAN's, the last with all but the defect's own atoms held. A free energy adds the ideal gases, those atoms' modes and an O₂'s spin states, less the chosen O's three modes for each O of the film that those atoms include or replace, and no other change in the film's vibrations or edges. To see whether the glass itself had relaxed, each of r²SCAN's forms was undone and relaxed, which can miss a gain. A form one hop away wasn't, and may include one. It's the end of a hop that was recorded, and others may end lower. In, Ga and Zn count as bonded to O, F or N within 2.65, 2.35 and 2.5 Å, and to Cl within 0.35 more. Two anions are bonded within 2.1 Å, or 2.3 with Cl. A metal's count of O leaves out an added O₂. Its bond to O is broken or made if it passes that length by 0.15 Å on both sides. Coordinates are in Å from the middle of the defect's anions, or from the O that has most of a lone hole, as are a form's distances to the chosen site and to other forms. The film's change leaves out any atom that is added or taken out, with its bonds.", "film's_making": "The film is modelled by 7 cubic, periodic and stoichiometric cells of 156 atoms, with no surface and no hydrogen of their own. A learned potential cooled each from a melt, at 10 K/ps from 1,900 to 700 K, at no pressure. 1 more of this film's cells was dropped for beginning to crystallise. r²SCAN relaxed the cells to zero pressure, though a cube keeps a shear stress of about 1 GPa, and aged them: it put a vacancy (neutral, and +2) or a proton at each O, or a hydride beside each metal atom, relaxed, undid that and relaxed again, and kept any form that was over 0.04 eV lower with no O–O or metal–metal bond. A wider search can still find lower ones. A sputtered or ALD film isn't made so, and its structure may differ.", "known_errors": "At 30 sites of ten such defects in three compositions, r²SCAN's search was repeated with up to twice the starts and other random shakes. Of their 55 forms, 51 kept their energy within 0.05 eV. The other four differed by 0.3 to 0.5 eV (20 to 35% of r²SCAN's mean gap), two each way, so a search can miss a lower form. In cells four times as large, relaxed again in r²SCAN at the lower cutoff and with no new search, 55 formation energies moved by 0.13 eV, and 39 levels by 0.12 (root mean squares; both about 9% of that gap). Those of charged added O, of two holes and of two trapped electrons moved by up to 0.5. At the same structures, 16 r²SCAN levels differed in VASP by 0.04 eV, and 47 formation energies by 0.08 (root mean squares; 3 and 6% of that gap).", "lab_check": "No energy or level of this defect in an amorphous film was compared with a measurement, so those and their trends with composition are unchecked.", "cell": {"atoms": "In24 Zn48 O84", "side_Å": 12.48, "film's_density_g/cm³": 6.17}, "site": "cell 5, site 106, an O that was chosen beside its cell's widest void", "cell's_gap_eV": {"r²SCAN": 0.97, "HSE06": 2.05, "DD-PBE0": 2.73, "HISS": 2.95, "HSE06, relaxed": 2.1}, "charges": [{"charge": "0", "starting_structures": "27", "it_is": "an N₂ molecule", "bonds": ["N–N at 1.096 Å"], "its_anions": [{"atom": "N", "its_metals_(and_how_many_O_each_has)": "In at 2.40 Å (4 O)", "Bader_charge_e": -0.09}, {"atom": "N", "its_metals_(and_how_many_O_each_has)": "Zn at 2.35 Å (4 O)", "Bader_charge_e": -0.03}], "from_the_chosen_site_Å": 4.74, "film's_change": {"furthest_move": "O by 0.52 Å", "move_over_0.5_Å": "1 O", "bonds_broken": "1 In–O"}, "atoms_within_3.5_Å_xyz": "N 0.11 0.10 0.53; N -0.11 -0.10 -0.53; Zn 1.37 0.05 -2.34; O 2.66 -0.05 -0.72; O -2.37 -0.48 1.37; O 0.46 -2.05 1.87; O 0.55 1.85 -2.06; Zn -0.81 2.61 -0.75; In -0.12 -2.91 0.06; In 0.30 1.31 2.60; O -1.74 -2.06 -1.15; O -0.97 2.45 1.35; O -2.44 1.49 -1.06; O 1.24 -1.87 -2.35; Zn -2.60 -0.33 -1.92; O 2.33 1.01 2.28", "its_own_atoms'_wavenumbers_cm⁻¹": [2354, 319, 268, 223, 183, 163], "formation_energy_eV": {"r²SCAN": 1.27, "HSE06": 1.64, "DD-PBE0": 1.62, "HISS": 1.43, "HSE06, relaxed": 1.65}, "to_add_for_a_free_energy_eV": {"against": "1 bar of N₂", "100 °C": 0.63}}], "note_on_the_runs": "A run of rough relaxations has up to four, with the time of all and the steps of the longest.", "run_times": ["rough r²SCAN relaxations of a search, in our DFT code, 8 runs (156 to 158 atoms): 191 to 1,287 s each on 4 vCPUs (AMD EPYC, Intel Xeon).", "relaxations with a learned potential, and not DFT (158 atoms): 9 s on one shared H100.", "r²SCAN relaxation and single point, in our DFT code (158 atoms): 187 s on 8 vCPUs (AMD EPYC).", "single points in HSE06, DD-PBE0, HISS, with the search for lower states, in our DFT code (158 atoms): 1,394 s on 16 vCPUs (Intel Xeon).", "HSE06 relaxation and single point, in our DFT code (158 atoms): 640 s on 16 vCPUs (Intel Xeon).", "r²SCAN force constants by finite differences, in our DFT code, 2 runs (156 to 158 atoms): 226 to 631 s each on 8 vCPUs (AMD EPYC, Intel Xeon).", "the molecule N₂ in each method, with its modes, in our DFT code (2 atoms): 270 s on 8 vCPUs (AMD EPYC).", "rough r²SCAN relaxations of a search, in our DFT code (156 atoms): 45 s on 8 vCPUs (AMD EPYC).", "r²SCAN relaxation and single point, in our DFT code (156 atoms): 11 s on one H200.", "single points in HSE06, DD-PBE0, HISS, with the search for lower states, in our DFT code (156 atoms): 35 s on one H200.", "HSE06 relaxation and single point, in our DFT code (156 atoms): 19 s on one H200.", "single points in r²SCAN, HSE06, DD-PBE0, HISS, with the search for lower states, in our DFT code (156 atoms): 94 s on one H200.", "single points in HSE06, with the search for lower states, in our DFT code (156 atoms): 32 s on one H200."]}